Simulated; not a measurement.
{"material": "Pm-3m LuPd(100) on P4₂/mnm RuIn₃(001)", "family": "metals on semiconductors and insulators", "design": {"substrate": "RuIn3", "film": "LuPd", "fit": 1}, "method": "One abrupt interface between two stoichiometric slabs in vacuum, at 0 K, with the film strained to the substrate. Indices are on the axes of each space group's standard setting. Each crystal was relaxed beforehand in r²SCAN+rVV10 in VASP. The learned potential PET-MAD ranked its faces and endings, and with D3 chose the arrangement, and but for magnetic metals and some other magnets set the film's thinning and inner displacements and each slab's far face, which DFT holds as they are. r²SCAN+rVV10 in our DFT code (PAW, 480 eV, dipole correction) relaxed up to 6 Å on each side of the interface, and the same atoms of each slab alone, for up to three pairs of endings. The values are those of the pair with the highest work of separation less the cost of its two cuts, which is the potential's less what the bare slabs gain in DFT. Band edges are those of the unstrained bulk crystals in HSE06, plus any spin–orbit shift from r²SCAN in VASP, lined up by the atoms' potentials in each slab's middle, and followed to the interface along any field there.", "check_against_measurements": {"summary": "The barriers were compared with published measurements on 249 pairs, whatever face was measured and with a pair's two barriers related by its measured gap, and were 0.45 eV off for electrons and 0.53 for holes (root mean square), with the largest misses on wide gaps. Their differences between two substrates under one metal beat predicting none, though for electrons only narrowly without the gaps of over 5 eV, but those between two metals on one substrate didn't: they were 0.44 eV off against 0.38, though 70% of those measured at 0.2 eV or more had the right sign. The works were compared with those of 62 pairs, mostly from liquid drops on ceramics or glass and then raised by 28% (the median by which the solid metals' calculated surface energies exceed their liquids' measured surface tensions), and were 0.76 J/m² too high on average, most of all on nitrides, SiC and diamond, and their differences were worse than predicting none (1.04 against 0.54 J/m²). The dipole is unchecked. Where two metals' barriers were calculated to differ by 0.65 eV or more, the measured difference was typically a third of that, so a ranking of metals is the calculation's, and may not hold in real contacts. The 25 electron barriers that were calculated at 0.6 eV or less, with 1.5 eV or more for holes, were 0.5 eV too low on average. About a fifth of the library was added after this comparison: most of its magnets, ordered alloys and semimetals, every crystal of over 24 atoms, and those with Pr, Nd or a noble gas. Eleven electron barriers with those metals, seven of them Cr's, were then 0.77 eV off, or 0.43 without Cr on BN, which was 2.2 eV too low. Three more were stopped unfinished.", "properties": {"electron barrier": {"bar": "missed, with an error in a change of substrate of 0.63 eV, against a bar of 0.40 and 1.31 for predicting no change", "least_change_taken_as_resolved": "0.65 eV"}, "hole barrier": {"bar": "missed, with an error in a change of substrate of 0.80 eV, against a bar of 0.40 and 1.71 for predicting no change", "least_change_taken_as_resolved": "0.8 eV"}}, "failed": {"a barrier's change between two metals on one substrate": "an error of 0.44 eV, against a bar of 0.40 and 0.38 for predicting no change", "work of separation": "an error in a change of 1.04 J/m², against a bar of 0.45 and 0.54 for predicting no change"}}, "known_limit": "Against measurements of liquid metals on crystals with a gap, this method's works of separation did worse than predicting no change. They are those of ideal, clean faces, and can be many times the measured ones, above all on diamond, SiC and nitrides. Where our DFT code holds a lanthanide's 4f shell in the core, it uses pslibrary's PAW files with an added f projector. That projector was set by agreement with VASP, so a repeat in VASP isn't wholly independent.", "warnings": ["The 4f electrons of Lu are held in the core, as for a trivalent atom, by pslibrary's PAW files with an added f projector that was set by agreement with VASP.", "Nothing tests how far the two crystals would react in time, or whether this interface could be grown. Other faces, endings or oxygen contents can give very different values."], "caution": "Some of these results are doubtful; see the notes after them.", "substrate": {"formula": "RuIn3", "space_group": "P4_2/mnm", "lattice_lengths_A": [7.008, 7.008, 7.279], "face": "(001)", "cells_in_the_ending": 1, "outer_planes_before_relaxing": "In₂, Ru₂In₂ at 1.9 Å (the cut goes through a plane of In₄, and leaves it partly filled, with In₂)", "on_the_relaxed_bare_face": "each element's outermost atom lies at a depth of 0.0 Å for In and 1.5 Å for Ru", "hse06_gap_eV": 0.56, "r2scan_rvv10_gap_without_spin_orbit_coupling_eV": 0.38, "spin_orbit_coupling_included": true, "bare_ionisation_energy_eV": 4.29, "bare_electron_affinity_eV": 3.73}, "film": {"formula": "LuPd", "space_group": "Pm-3m", "lattice_lengths_A": [3.395, 3.395, 3.395], "face": "(100)", "cells_in_the_ending": 1, "outer_planes_before_relaxing": "Lu, Pd at 1.7 Å", "on_the_relaxed_bare_face": "each element's outermost atom lies at a depth of 0.0 Å for Lu and 1.4 Å for Pd", "note": "The lattice lengths are the unstrained crystal's, and the bare levels the strained film's.", "bare_work_function_eV": 3.56}, "fit": "4 cells of LuPd(100) on 1 of RuIn₃(001), with [001] along [100], in 49.1 Å² and 88 atoms; the film is strained by +3.2% and +3.2% in the plane and −2.8% along its normal", "values": {"electron_barrier_eV": 0.4, "hole_barrier_eV": 0.16, "work_of_separation_J_per_m2": 2.72, "shortest_distance_across_A": 2.78, "interface_dipole_eV": -0.56}, "standard_errors": {"electron_barrier_eV": 0.2, "hole_barrier_eV": 0.2, "interface_dipole_eV": 0.2}, "definitions": {"electron_barrier_eV": "The substrate's conduction edge less the Fermi level.", "hole_barrier_eV": "The Fermi level less the substrate's valence edge.", "work_of_separation_J_per_m2": "The energy to part the interface into two relaxed slabs, with the film still strained.", "shortest_distance_across_A": "The shortest distance between an atom of the substrate and one of the film.", "interface_dipole_eV": "How far joining raises the film's levels against the substrate's, from where a common vacuum level puts them.", "standard_errors": "Rough allowances for tied endings, a field in a slab, charge in r²SCAN's bands or a semimetal's gap on the k-mesh. They aren't statistical, and leave out the method's own error."}, "search": ["the learned potential PET-MAD, with D3's dispersion, relaxed 32 placings of 4 pairs of endings, and has a work of separation of 2.87 J/m² for this one", "RuIn₃ ends, before relaxing and in one cell of its face, in In₂, Ru₂In₂ at 1.9 Å (the cut goes through a plane of In₄, and leaves it partly filled, with In₂)", "LuPd ends, before relaxing and in one cell of its face, in Lu, Pd at 1.7 Å"], "other_endings": ["in the same DFT with RuIn₃ ending in another arrangement of the same planes, which ranks 0.24 J/m² behind: electron barrier 0.33 eV, hole barrier 0.23 eV, dipole −0.49 eV and work of separation 2.62 J/m², with a bare ionisation energy of 4.28 eV for RuIn₃ and Lu–Ru nearest across (its joined cell's furthest atom, of In, moved 2.92 Å; less sure, for states deep in a bare slab's gap, a rearranged joined cell and a rearranged bare slab)", "in the same DFT with LuPd ending in Pd, Lu at 1.7 Å, which ranks 0.56 J/m² behind: electron barrier 0.43 eV, hole barrier 0.13 eV, dipole +0.38 eV and work of separation 2.18 J/m², with a bare work function of 4.54 eV for LuPd and Pd–In nearest across (its joined cell's furthest atom, of In, moved 1.22 Å; less sure, for charge in r²SCAN's own bands, states deep in a bare slab's gap and a rearranged joined cell)"], "bonding": "shortest distance across 2.78 Å (Lu–Ru, the film's atom first); contacts within 1.17 times their covalent radii and 0.7 Å of both atoms' shortest: Lu–Ru 6.1 per nm² at 2.78–2.99 Å, Lu–In 22.4 per nm² at 2.86–3.43 Å, Pd–In 4.1 per nm² at 2.97–3.22 Å", "structure": {"cell_A": [[7.008, 0.0, 0.0], [0.0, 7.008, 0.0], [0.0, 0.0, 51.2]], "symbols": "In In Ru Ru In In In In In In Ru Ru In In In In In In Ru Ru In In In In In In Ru Ru In In In In In In Ru Ru In In In In In In Ru Ru In In In In In In Ru Ru In In In In Pd Lu Pd Lu Pd Lu Pd Lu Pd Lu Pd Lu Pd Lu Pd Lu Pd Lu Pd Lu Pd Lu Pd Lu Pd Lu Pd Lu Pd Lu Pd Lu", "substrate_atoms": 56, "positions_from_the_learned_potential_A": [[4.77, 3.87, 7.02], [6.02, 1.07, 6.86], [5.84, 5.87, 8.4], [1.04, 1.08, 8.57], [0.53, 3.64, 8.17], [3.39, 6.98, 8.17], [1.09, 5.91, 10.1], [5.87, 1.13, 10.11], [4.59, 4.58, 10.3], [2.46, 2.39, 10.29], [4.6, 2.41, 12.04], [2.41, 4.6, 12.04], [0.01, 3.51, 11.98], [3.51, 7.0, 11.99], [2.42, 2.42, 13.72], [4.59, 4.59, 13.72], [5.92, 1.09, 13.92], [1.09, 5.92, 13.92], [5.92, 5.92, 15.64], [1.09, 1.09, 15.64], [0.0, 3.5, 15.64], [3.5, 0.0, 15.64], [1.09, 5.92, 17.36], [5.92, 1.09, 17.36], [4.59, 4.59, 17.56], [2.42, 2.42, 17.56], [4.6, 2.41, 19.28], [2.41, 4.6, 19.28], [0.0, 3.5, 19.28], [3.5, 0.0, 19.28], [2.42, 2.42, 21.0], [4.59, 4.59, 21.0], [5.92, 1.09, 21.2], [1.09, 5.92, 21.2], [5.92, 5.92, 22.92], [1.09, 1.09, 22.92], [0.0, 3.5, 22.92], [3.5, 0.0, 22.92], [1.09, 5.92, 24.64], [5.92, 1.09, 24.64], [4.59, 4.59, 24.84], [2.42, 2.42, 24.84], [4.6, 2.41, 26.51], [2.41, 4.6, 26.52], [7.0, 3.54, 26.58], [3.52, 7.0, 26.58], [2.41, 2.39, 28.21], [4.55, 4.55, 28.31], [5.95, 1.13, 28.39], [1.14, 5.89, 28.5], [5.93, 5.96, 30.05], [1.1, 1.14, 30.15], [6.9, 3.58, 30.33], [3.42, 6.89, 30.31], [5.79, 1.14, 31.54], [2.73, 3.13, 31.18], [5.08, 3.69, 44.34], [3.33, 5.45, 43.03], [5.08, 3.7, 41.31], [3.33, 5.45, 39.69], [5.08, 3.7, 38.04], [3.76, 5.76, 36.1], [5.19, 3.57, 34.91], [4.8, 4.97, 32.45], [1.57, 3.69, 44.34], [6.83, 5.45, 43.03], [1.58, 3.7, 41.31], [6.83, 5.45, 39.69], [1.58, 3.7, 38.04], [0.24, 5.15, 36.07], [2.53, 4.24, 34.07], [1.05, 6.1, 32.24], [5.08, 0.19, 44.34], [3.33, 1.94, 43.03], [5.08, 0.2, 41.31], [3.33, 1.95, 39.69], [5.08, 0.2, 38.04], [3.13, 2.25, 36.43], [5.94, 6.92, 34.22], [3.67, 1.38, 33.47], [1.57, 0.19, 44.34], [6.83, 1.94, 43.03], [1.58, 0.2, 41.31], [6.83, 1.95, 39.69], [1.58, 0.2, 38.04], [6.65, 1.68, 36.44], [1.65, 0.27, 34.9], [0.48, 2.59, 33.44]], "relaxed_positions_A": [[4.77, 3.87, 7.02], [6.02, 1.07, 6.86], [5.84, 5.87, 8.4], [1.04, 1.08, 8.57], [0.53, 3.64, 8.17], [3.39, 6.98, 8.17], [1.09, 5.91, 10.1], [5.87, 1.13, 10.11], [4.59, 4.58, 10.3], [2.46, 2.39, 10.29], [4.6, 2.41, 12.04], [2.41, 4.6, 12.04], [0.01, 3.51, 11.98], [3.51, 7.0, 11.99], [2.42, 2.42, 13.72], [4.59, 4.59, 13.72], [5.92, 1.09, 13.92], [1.09, 5.92, 13.92], [5.92, 5.92, 15.64], [1.09, 1.09, 15.64], [0.0, 3.5, 15.64], [3.5, 0.0, 15.64], [1.09, 5.92, 17.36], [5.92, 1.09, 17.36], [4.59, 4.59, 17.56], [2.42, 2.42, 17.56], [4.6, 2.41, 19.28], [2.41, 4.6, 19.28], [0.0, 3.5, 19.28], [3.5, 0.0, 19.28], [2.42, 2.42, 21.0], [4.59, 4.59, 21.0], [5.92, 1.09, 21.2], [1.09, 5.92, 21.2], [5.92, 5.92, 22.92], [1.09, 1.09, 22.92], [0.0, 3.5, 22.92], [3.5, 0.0, 22.92], [1.09, 5.92, 24.64], [5.92, 1.09, 24.64], [4.59, 4.59, 24.84], [2.42, 2.42, 24.84], [4.59, 2.41, 26.54], [2.41, 4.59, 26.55], [6.99, 3.56, 26.57], [3.54, 6.98, 26.57], [2.38, 2.36, 28.18], [4.53, 4.5, 28.38], [5.95, 1.13, 28.43], [1.16, 5.89, 28.53], [5.95, 5.95, 30.14], [1.11, 1.12, 30.23], [6.97, 3.57, 30.3], [3.45, 6.88, 30.27], [5.78, 1.18, 31.56], [2.82, 3.03, 31.15], [4.96, 3.7, 44.37], [3.21, 5.46, 43.05], [4.96, 3.71, 41.33], [3.21, 5.46, 39.71], [4.96, 3.71, 38.06], [3.74, 5.79, 36.12], [5.17, 3.58, 34.95], [4.81, 4.91, 32.44], [1.45, 3.7, 44.37], [6.71, 5.46, 43.05], [1.46, 3.71, 41.33], [6.71, 5.46, 39.71], [1.46, 3.71, 38.06], [0.24, 5.12, 36.08], [2.49, 4.33, 34.08], [1.04, 6.16, 32.26], [4.96, 0.2, 44.37], [3.21, 1.95, 43.05], [4.96, 0.21, 41.33], [3.21, 1.96, 39.71], [4.96, 0.21, 38.06], [3.0, 2.35, 36.43], [5.93, 6.84, 34.2], [3.72, 1.34, 33.55], [1.45, 0.2, 44.37], [6.71, 1.95, 43.05], [1.46, 0.21, 41.33], [6.71, 1.96, 39.71], [1.46, 0.21, 38.06], [6.51, 1.61, 36.41], [1.63, 0.31, 34.97], [0.54, 2.62, 33.45]], "largest_force_eV_per_A": 0.032}, "notes_on_the_results": {"warnings": ["Alone, the slab of RuIn₃ has states deep in its gap, as a face that isn't fully reconstructed does. Its bare levels, the dipole and the work may therefore be far from a real surface's, and so may the line-up where the crystals hardly bond.", "The Fermi level has reached r²SCAN's own valence band, whose carriers hold it back, so the barriers are less sure. The edges are read just behind the relaxed atoms.", "The joined cell has rearranged, moving an atom of In in RuIn₃ by 1.2 Å and an atom of Lu in LuPd by 1.8 Å, and another search could end elsewhere.", "Alone, the slab of LuPd has rearranged, moving an atom of Lu by 1.3 Å. Its bare levels are that slab's, and the work is measured against it."]}, "run_times": ["structure search with the learned potential PET-MAD and D3 (88 atoms): 170 s on 16 vCPUs (AMD EPYC).", "r²SCAN+rVV10 potentials and edges of a bulk crystal in our DFT code (16 atoms): 7 s on 16 vCPUs (AMD EPYC).", "HSE06 band edges of a bulk crystal in our DFT code (16 atoms): 5 s on 60 vCPUs (AMD EPYC).", "r²SCAN+rVV10 relaxation of a slab in our DFT code, 5 runs (32 to 88 atoms): 42 to 901 s each on 16 vCPUs (AMD EPYC, Intel Xeon).", "r²SCAN+rVV10 single point of a slab in our DFT code, 3 runs (88 atoms): 392 to 1,060 s each on 60 vCPUs (AMD EPYC, Intel Xeon).", "r²SCAN+rVV10 relaxation of a slab in our DFT code, 2 runs (56 atoms): 88 to 95 s each on 16 vCPUs (Intel Xeon).", "r²SCAN+rVV10 single point of a slab in our DFT code, 2 runs (56 atoms): 106 to 112 s each on 16 vCPUs (AMD EPYC).", "r²SCAN+rVV10 single point of a slab in our DFT code, 2 runs (32 atoms): 147 to 160 s each on 16 vCPUs (Intel Xeon)."]}